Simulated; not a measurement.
{"material": "P6₃mc MoN(11-20) on R-3m Ba₃P₂O₈(0001)", "family": "metals on semiconductors and insulators", "design": {"substrate": "Ba3P2O8", "film": "MoN", "fit": 1}, "method": "One abrupt interface between two stoichiometric slabs in vacuum, at 0 K, with the film strained to the substrate. Indices are on the axes of each space group's standard setting. Each crystal was relaxed beforehand in r²SCAN+rVV10 in VASP. The learned potential PET-MAD ranked its faces and endings, and with D3 chose the arrangement, and but for magnetic metals and some other magnets set the film's thinning and inner displacements and each slab's far face, which DFT holds as they are. r²SCAN+rVV10 in our DFT code (PAW, 480 eV, dipole correction) relaxed up to 6 Å on each side of the interface, and the same atoms of each slab alone, for up to three pairs of endings. The values are those of the pair with the highest work of separation less the cost of its two cuts, which is the potential's less what the bare slabs gain in DFT. Band edges are those of the unstrained bulk crystals in HSE06, plus any spin–orbit shift from r²SCAN in VASP, lined up by the atoms' potentials in each slab's middle, and followed to the interface along any field there.", "check_against_measurements": {"summary": "The barriers were compared with published measurements on 249 pairs, whatever face was measured and with a pair's two barriers related by its measured gap, and were 0.45 eV off for electrons and 0.53 for holes (root mean square), with the largest misses on wide gaps. Their differences between two substrates under one metal beat predicting none, though for electrons only narrowly without the gaps of over 5 eV, but those between two metals on one substrate didn't: they were 0.44 eV off against 0.38, though 70% of those measured at 0.2 eV or more had the right sign. The works were compared with those of 62 pairs, mostly from liquid drops on ceramics or glass and then raised by 28% (the median by which the solid metals' calculated surface energies exceed their liquids' measured surface tensions), and were 0.76 J/m² too high on average, most of all on nitrides, SiC and diamond, and their differences were worse than predicting none (1.04 against 0.54 J/m²). The dipole is unchecked. Where two metals' barriers were calculated to differ by 0.65 eV or more, the measured difference was typically a third of that, so a ranking of metals is the calculation's, and may not hold in real contacts. The 25 electron barriers that were calculated at 0.6 eV or less, with 1.5 eV or more for holes, were 0.5 eV too low on average. About a fifth of the library was added after this comparison: most of its magnets, ordered alloys and semimetals, every crystal of over 24 atoms, and those with Pr, Nd or a noble gas. Eleven electron barriers with those metals, seven of them Cr's, were then 0.77 eV off, or 0.43 without Cr on BN, which was 2.2 eV too low. Three more were stopped unfinished.", "properties": {"electron barrier": {"bar": "missed, with an error in a change of substrate of 0.63 eV, against a bar of 0.40 and 1.31 for predicting no change", "least_change_taken_as_resolved": "0.65 eV"}, "hole barrier": {"bar": "missed, with an error in a change of substrate of 0.80 eV, against a bar of 0.40 and 1.71 for predicting no change", "least_change_taken_as_resolved": "0.8 eV"}}, "failed": {"a barrier's change between two metals on one substrate": "an error of 0.44 eV, against a bar of 0.40 and 0.38 for predicting no change", "work of separation": "an error in a change of 1.04 J/m², against a bar of 0.45 and 0.54 for predicting no change"}}, "known_limit": "Against measurements of liquid metals on crystals with a gap, this method's works of separation did worse than predicting no change. They are those of ideal, clean faces, and can be many times the measured ones, above all on diamond, SiC and nitrides. Our DFT code often warns that a k-mesh, which is shifted off Γ, lacks the crystal's symmetry. For 107 bulk crystals with that warning, the HSE06 gaps were within 0.1 eV of VASP's. Its effect on the slabs is untested.", "warnings": ["Nothing tests how far the two crystals would react in time, or whether this interface could be grown. Other faces, endings or oxygen contents can give very different values."], "caution": "Some of these results are doubtful; see the notes after them.", "substrate": {"formula": "Ba3P2O8", "space_group": "R-3m", "lattice_lengths_A": [5.575, 5.575, 20.902], "face": "(0001)", "cells_in_the_ending": 1, "outer_planes_before_relaxing": "Ba, O₃ at 0.5 Å, P at 1.1 Å, BaO₂ at 2.6 Å", "on_the_relaxed_bare_face": "each element's outermost atom lies at a depth of 0.0 Å for Ba, 0.4 Å for O and 0.9 Å for P", "hse06_gap_eV": 7.06, "r2scan_rvv10_gap_without_spin_orbit_coupling_eV": 5.98, "spin_orbit_coupling_included": true, "bare_ionisation_energy_eV": 5.31, "bare_electron_affinity_eV": -1.75}, "film": {"formula": "MoN", "space_group": "P6_3mc", "lattice_lengths_A": [5.733, 5.733, 5.637], "face": "(11-20)", "cells_in_the_ending": 1, "outer_planes_before_relaxing": "Mo₄N₄, Mo₄N₄ at 1.4 Å, Mo₄N₄ at 2.9 Å", "on_the_relaxed_bare_face": "each element's outermost atom lies at a depth of 0.0 Å for N and 0.2 Å for Mo", "note": "The lattice lengths are the unstrained crystal's, and the bare levels the strained film's.", "bare_work_function_eV": 4.01}, "fit": "1 cell of MoN(11-20) on 2 of Ba₃P₂O₈(0001), with [0001] along [1-210], in 53.8 Å² and 158 atoms; the film is strained by −1.1% and −2.8% in the plane and +2.3% along its normal", "values": {"electron_barrier_eV": 2.07, "hole_barrier_eV": 4.98, "work_of_separation_J_per_m2": 1.29, "shortest_distance_across_A": 2.32, "interface_dipole_eV": 3.68}, "standard_errors": {"work_of_separation_J_per_m2": 0.01, "electron_barrier_eV": 0.08, "hole_barrier_eV": 0.08, "interface_dipole_eV": 0.08, "shortest_distance_across_A": 0.01}, "definitions": {"electron_barrier_eV": "The substrate's conduction edge less the Fermi level.", "hole_barrier_eV": "The Fermi level less the substrate's valence edge.", "work_of_separation_J_per_m2": "The energy to part the interface into two relaxed slabs, with the film still strained.", "shortest_distance_across_A": "The shortest distance between an atom of the substrate and one of the film.", "interface_dipole_eV": "How far joining raises the film's levels against the substrate's, from where a common vacuum level puts them.", "standard_errors": "Rough allowances for tied endings, a field in a slab, charge in r²SCAN's bands or a semimetal's gap on the k-mesh. They aren't statistical, and leave out the method's own error."}, "search": ["the learned potential PET-MAD, with D3's dispersion, relaxed 48 placings of 3 pairs of endings, and has a work of separation of 1.50 J/m² for this one", "Ba₃P₂O₈ ends, before relaxing and in one cell of its face, in Ba, O₃ at 0.5 Å, P at 1.1 Å, BaO₂ at 2.6 Å", "MoN ends, before relaxing and in one cell of its face, in Mo₄N₄, Mo₄N₄ at 1.4 Å, Mo₄N₄ at 2.9 Å"], "other_endings": ["in the same DFT with MoN ending in Mo₄N₄, Mo₄N₄ at 1.5 Å, Mo₄N₄ at 3.0 Å, which ranks 0.01 J/m² behind: electron barrier 2.22 eV, hole barrier 4.83 eV, dipole +3.52 eV and work of separation 1.27 J/m², with a bare work function of 3.99 eV for MoN and Mo–O nearest across (its joined cell's furthest atom, of O, moved 0.52 Å; less sure, for a field in a slab)", "in the same DFT with MoN ending in Mo₂N₂, Mo₄N₄ at 1.5 Å, Mo₄N₄ at 3.0 Å (the cut goes through a plane of Mo₄N₄, and leaves it partly filled, with Mo₂N₂), which ranks 0.25 J/m² behind: electron barrier 3.05 eV, hole barrier 4.01 eV, dipole +3.02 eV and work of separation 1.04 J/m², with a bare work function of 4.31 eV for MoN and Mo–O nearest across (its joined cell's furthest atom, of O, moved 0.65 Å)", "another pair of endings ties with the first, in this ranking or in the potential's alone, so its values could have come first"], "bonding": "shortest distance across 2.32 Å (Mo–O, the film's atom first); contacts within 1.17 times their covalent radii and 0.7 Å of both atoms' shortest: Mo–O 7.4 per nm² at 2.32–2.38 Å, N–Ba 3.7 per nm² at 2.51–2.53 Å", "structure": {"cell_A": [[5.575, 0.0, 0.0], [0.0, 9.656, 0.0], [0.0, 0.0, 48.0]], "symbols": "Ba O O O P O Ba O P O O O Ba Ba O O O P O Ba O P O O O Ba Ba O O O P O Ba O P O O O Ba Ba O O O P O Ba O P O O O Ba Ba O O O P O Ba O P O O O Ba Ba O O O P O Ba O P O O O Ba Mo Mo N N N N Mo Mo Mo Mo Mo Mo N N N N Mo Mo N N N N Mo Mo Mo Mo Mo Mo N N N N Mo Mo N N N N Mo Mo Mo Mo Mo Mo N N N N Mo Mo N N N N Mo Mo Mo Mo Mo Mo N N N N Mo Mo N N N N Mo Mo Mo Mo Mo Mo N N N N", "substrate_atoms": 78, "positions_from_the_learned_potential_A": [[2.79, 4.83, 6.84], [4.04, 2.33, 7.27], [1.53, 2.34, 7.27], [2.78, 0.16, 7.27], [2.79, 1.61, 7.81], [2.78, 1.6, 9.35], [0.0, 3.22, 9.31], [2.79, 4.83, 9.36], [2.79, 4.83, 10.9], [1.53, 4.1, 11.43], [4.05, 4.1, 11.43], [0.0, 1.45, 11.43], [2.79, 1.61, 11.97], [5.58, 3.22, 13.69], [1.26, 0.73, 14.23], [4.32, 0.73, 14.23], [2.79, 3.37, 14.23], [2.79, 4.83, 14.76], [0.0, 0.0, 16.3], [2.79, 1.61, 16.31], [5.58, 3.22, 16.33], [-0.0, 3.22, 17.86], [4.32, 2.49, 18.39], [1.26, 2.49, 18.39], [0.0, 4.67, 18.39], [0.0, 0.0, 18.93], [2.79, 1.61, 20.66], [1.27, 3.96, 21.33], [4.31, 3.96, 21.32], [5.57, 1.77, 21.12], [5.57, 3.18, 21.76], [5.55, 2.97, 23.28], [5.56, 0.21, 23.37], [2.76, 1.1, 23.81], [2.77, 1.7, 25.22], [1.51, 1.18, 26.0], [4.03, 1.15, 25.98], [2.78, 3.22, 25.23], [5.54, 3.49, 25.83], [0.0, 9.65, 6.84], [1.26, 7.16, 7.27], [4.32, 7.17, 7.27], [5.57, 4.99, 7.27], [5.57, 6.44, 7.81], [5.57, 6.43, 9.35], [2.79, 8.05, 9.31], [0.0, 9.65, 9.36], [0.0, 0.0, 10.9], [4.32, 8.93, 11.43], [1.26, 8.93, 11.43], [2.79, 6.28, 11.43], [0.0, 6.44, 11.97], [2.79, 8.05, 13.69], [4.05, 5.56, 14.23], [1.53, 5.56, 14.23], [5.58, 8.2, 14.23], [-0.0, 9.66, 14.76], [2.79, 4.83, 16.3], [5.58, 6.44, 16.31], [2.79, 8.05, 16.33], [2.79, 8.05, 17.86], [1.53, 7.32, 18.39], [4.05, 7.32, 18.39], [2.79, 9.5, 18.39], [2.79, 4.83, 18.93], [5.58, 6.44, 20.66], [4.05, 8.79, 21.31], [1.52, 8.79, 21.34], [2.79, 6.6, 21.11], [2.79, 8.01, 21.75], [2.82, 7.79, 23.27], [2.79, 5.03, 23.37], [0.02, 5.98, 23.74], [0.04, 6.54, 25.17], [4.37, 6.0, 25.94], [1.3, 5.96, 25.9], [0.05, 8.06, 25.21], [2.8, 8.23, 25.83], [4.26, 3.57, 40.97], [1.45, 8.41, 40.97], [0.03, 0.28, 41.16], [2.89, 2.09, 41.14], [0.1, 5.11, 41.16], [2.81, 6.92, 41.14], [4.23, 8.46, 40.92], [1.47, 3.63, 40.92], [4.25, 6.01, 39.99], [1.46, 5.99, 39.66], [1.45, 1.18, 39.99], [4.24, 1.17, 39.66], [2.79, 9.23, 39.67], [0.07, 2.79, 39.68], [2.92, 4.4, 39.67], [0.07, 7.62, 39.68], [4.26, 8.48, 38.28], [1.45, 3.65, 38.28], [5.55, 5.24, 38.3], [2.95, 6.77, 38.27], [0.15, 0.41, 38.3], [2.75, 1.94, 38.27], [4.23, 3.56, 38.15], [1.48, 8.38, 38.14], [4.27, 1.21, 36.94], [1.48, 1.06, 36.71], [1.43, 6.05, 36.93], [4.22, 5.89, 36.71], [2.75, 4.34, 36.77], [5.53, 7.62, 36.8], [2.96, 9.17, 36.77], [0.18, 2.8, 36.8], [4.27, 3.59, 35.48], [1.45, 8.41, 35.48], [5.57, 0.37, 35.34], [2.92, 1.92, 35.34], [0.13, 5.2, 35.34], [2.78, 6.75, 35.33], [4.23, 8.38, 35.19], [1.48, 3.54, 35.19], [4.25, 6.07, 33.97], [1.46, 5.88, 33.78], [1.44, 1.26, 33.96], [4.23, 1.04, 33.79], [2.72, 9.16, 33.86], [5.51, 2.79, 33.88], [2.98, 4.33, 33.86], [0.19, 7.62, 33.88], [4.26, 8.41, 32.54], [1.44, 3.57, 32.54], [5.57, 5.19, 32.43], [2.9, 6.74, 32.42], [0.13, 0.36, 32.44], [2.81, 1.91, 32.42], [4.23, 3.53, 32.25], [1.47, 8.36, 32.26], [4.28, 1.19, 31.04], [1.49, 1.04, 30.94], [1.43, 6.04, 31.03], [4.22, 5.85, 30.93], [2.71, 4.3, 30.93], [5.5, 7.59, 30.96], [2.97, 9.13, 30.95], [0.19, 2.77, 30.96], [4.25, 3.57, 29.58], [1.46, 8.35, 29.6], [0.03, 0.33, 29.51], [2.89, 1.89, 29.5], [0.12, 5.18, 29.51], [2.84, 6.7, 29.5], [4.27, 8.33, 29.26], [1.5, 3.54, 29.25], [4.28, 5.95, 28.19], [1.47, 5.91, 28.13], [1.43, 1.16, 28.23], [4.2, 1.03, 28.17], [2.77, 9.21, 28.19], [5.56, 2.64, 28.21], [2.92, 4.38, 28.11], [0.14, 7.49, 28.14]], "relaxed_positions_A": [[2.79, 4.83, 6.84], [4.04, 2.33, 7.27], [1.53, 2.34, 7.27], [2.78, 0.16, 7.27], [2.79, 1.61, 7.81], [2.78, 1.6, 9.35], [0.0, 3.22, 9.31], [2.79, 4.83, 9.36], [2.79, 4.83, 10.9], [1.53, 4.1, 11.43], [4.05, 4.1, 11.43], [0.0, 1.45, 11.43], [2.79, 1.61, 11.97], [5.58, 3.22, 13.69], [1.26, 0.73, 14.23], [4.32, 0.73, 14.23], [2.79, 3.37, 14.23], [2.79, 4.83, 14.76], [0.0, 0.0, 16.3], [2.79, 1.61, 16.31], [5.58, 3.22, 16.33], [0.0, 3.22, 17.86], [4.32, 2.49, 18.39], [1.26, 2.49, 18.39], [0.0, 4.67, 18.39], [0.0, 0.0, 18.93], [2.79, 1.61, 20.66], [1.27, 3.97, 21.24], [4.31, 3.97, 21.23], [5.58, 1.78, 21.06], [5.57, 3.2, 21.69], [5.56, 3.01, 23.21], [5.56, 0.25, 23.37], [2.78, 1.17, 23.6], [2.76, 1.69, 25.05], [1.49, 1.14, 25.77], [4.01, 1.11, 25.8], [2.77, 3.21, 25.12], [5.51, 3.48, 25.78], [0.0, 9.65, 6.84], [1.26, 7.16, 7.27], [4.32, 7.17, 7.27], [5.57, 4.99, 7.27], [5.57, 6.44, 7.81], [5.57, 6.43, 9.35], [2.79, 8.05, 9.31], [0.0, 9.65, 9.36], [0.0, 0.0, 10.9], [4.32, 8.93, 11.43], [1.26, 8.93, 11.43], [2.79, 6.28, 11.43], [0.0, 6.44, 11.97], [2.79, 8.05, 13.69], [4.05, 5.56, 14.23], [1.53, 5.56, 14.23], [5.58, 8.2, 14.23], [0.0, 9.66, 14.76], [2.79, 4.83, 16.3], [5.58, 6.44, 16.31], [2.79, 8.05, 16.33], [2.79, 8.05, 17.86], [1.53, 7.32, 18.39], [4.05, 7.32, 18.39], [2.79, 9.5, 18.39], [2.79, 4.83, 18.93], [5.58, 6.44, 20.66], [4.06, 8.81, 21.22], [1.52, 8.8, 21.25], [2.79, 6.61, 21.05], [2.79, 8.03, 21.69], [2.83, 7.83, 23.2], [2.8, 5.06, 23.35], [0.03, 6.04, 23.54], [0.03, 6.53, 25.0], [4.35, 5.97, 25.73], [1.28, 5.91, 25.72], [0.05, 8.05, 25.1], [2.78, 8.2, 25.78], [4.26, 3.54, 40.91], [1.45, 8.37, 40.91], [0.03, 0.24, 41.1], [2.89, 2.05, 41.08], [0.1, 5.08, 41.09], [2.82, 6.88, 41.08], [4.23, 8.42, 40.85], [1.47, 3.6, 40.85], [4.25, 5.97, 39.93], [1.46, 5.96, 39.6], [1.46, 1.15, 39.93], [4.25, 1.13, 39.6], [2.79, 9.19, 39.6], [0.07, 2.75, 39.62], [2.92, 4.37, 39.6], [0.07, 7.58, 39.62], [4.26, 8.44, 38.22], [1.45, 3.62, 38.22], [5.55, 5.2, 38.23], [2.95, 6.73, 38.21], [0.15, 0.38, 38.24], [2.76, 1.91, 38.21], [4.23, 3.52, 38.08], [1.48, 8.35, 38.08], [4.27, 1.18, 36.87], [1.48, 1.03, 36.65], [1.44, 6.01, 36.86], [4.23, 5.86, 36.65], [2.75, 4.3, 36.7], [5.53, 7.59, 36.73], [2.96, 9.13, 36.71], [0.18, 2.76, 36.73], [4.27, 3.55, 35.42], [1.45, 8.37, 35.42], [5.57, 0.34, 35.28], [2.92, 1.88, 35.28], [0.13, 5.16, 35.27], [2.78, 6.72, 35.27], [4.24, 8.34, 35.13], [1.48, 3.5, 35.13], [4.25, 6.04, 33.9], [1.46, 5.84, 33.72], [1.44, 1.22, 33.89], [4.23, 1.0, 33.72], [2.72, 9.13, 33.8], [5.51, 2.75, 33.82], [2.98, 4.29, 33.8], [0.19, 7.59, 33.81], [4.25, 8.36, 32.49], [1.45, 3.52, 32.49], [5.58, 5.16, 32.38], [2.9, 6.71, 32.36], [0.13, 0.34, 32.38], [2.81, 1.88, 32.36], [4.23, 3.51, 32.17], [1.46, 8.33, 32.18], [4.26, 1.17, 30.97], [1.48, 1.01, 30.86], [1.44, 6.0, 30.97], [4.22, 5.82, 30.86], [2.72, 4.28, 30.87], [5.51, 7.55, 30.89], [2.97, 9.11, 30.88], [0.18, 2.74, 30.88], [4.25, 3.53, 29.53], [1.46, 8.32, 29.55], [0.06, 0.3, 29.45], [2.9, 1.87, 29.44], [0.09, 5.14, 29.46], [2.83, 6.68, 29.45], [4.26, 8.32, 29.19], [1.47, 3.51, 29.18], [4.23, 5.96, 28.09], [1.44, 5.84, 28.04], [1.46, 1.16, 28.16], [4.23, 0.97, 28.1], [2.75, 9.19, 28.11], [5.56, 2.59, 28.13], [2.92, 4.37, 28.03], [0.13, 7.45, 28.08]], "largest_force_eV_per_A": 0.054}, "notes_on_the_results": {"warnings": ["The slab of Ba₃P₂O₈ carries a field, by which its levels are put 0.32 eV lower at the interface than in its middle. The values are less sure for that."]}, "run_times": ["structure search with the learned potential PET-MAD and D3 (158 atoms): 626 s on 16 vCPUs (AMD EPYC).", "r²SCAN+rVV10 potentials and edges of a bulk crystal in our DFT code (13 atoms): 5 s on 16 vCPUs (AMD EPYC).", "HSE06 band edges of a bulk crystal in our DFT code (13 atoms): 21 s on 16 vCPUs (Intel Xeon).", "r²SCAN+rVV10 relaxation of a slab in our DFT code, 3 runs (158 atoms): 3,894 to 4,435 s each on 16 vCPUs (Intel Xeon).", "r²SCAN+rVV10 single point of a slab in our DFT code, 2 runs (158 atoms): 2,651 to 4,098 s each on 16 vCPUs (Intel Xeon).", "r²SCAN+rVV10 relaxation of a slab in our DFT code, 5 runs (78 to 158 atoms): 74 to 665 s each on 16 vCPUs (Intel Xeon).", "r²SCAN+rVV10 single point of a slab in our DFT code, 5 runs (78 to 158 atoms): 72 to 583 s each on 16 vCPUs (AMD EPYC, Intel Xeon)."]}